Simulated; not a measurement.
{"material": "Fm-3m Cs₂GeF₆(110) on Pnma LaYO₃(001)", "family": "junctions of semiconductors and insulators", "design": {"substrate": "LaYO3", "film": "Cs2GeF6", "fit": 1}, "method": "One abrupt interface between two stoichiometric slabs in vacuum, at 0 K, with the film strained to the substrate. Each crystal was relaxed beforehand in r²SCAN+rVV10 in VASP. The learned potential PET-MAD ranked its faces and endings, and with D3 chose the arrangement, and but for a ferromagnet set the film's thinning and inner displacements and each slab's far face, which DFT holds as they are. r²SCAN+rVV10 in our DFT code (PAW, 480 eV, dipole correction) relaxed up to 6 Å on each side of the interface, and the same atoms of each slab alone, for up to three pairs of endings. The values are those of the pair with the highest work of separation less what its two cuts cost in the potential. Band edges are those of the unstrained bulk crystals in HSE06, plus any spin–orbit shift from r²SCAN in VASP, lined up by the atoms' potentials in each slab's middle, and followed to the interface along any field there.", "check_against_measurements": {"summary": "The valence offsets were compared with published measurements on 103 pairs, whatever face was measured, and the conduction offsets on 40, many of them derived from measured gaps. They were 0.91 and 0.93 eV off (root mean square). Half of the valence offsets were within 0.38 eV, but 19 missed by over 1 eV, and the worst by 3.9 eV. Sorted afterwards, those with a face that is said to be made neutral by a partly filled plane, or with a warning of a field, did no better than predicting no change, and those with a gap of over 6 eV were about 1.2 eV off. The work and the dipole are unchecked. About a fifth of the library was added after this comparison: most of its magnets, ordered alloys and semimetals, every crystal of over 24 atoms, and those with Pr, Nd or a noble gas.", "properties": {"valence offset": {"bar": "missed, with a mean error in a change of 0.92 eV, against a bar of 0.35 and 1.76 for predicting no change", "least_change_taken_as_resolved": "0.95 eV"}, "conduction offset": {"bar": "missed, with a mean error in a change of 0.70 eV, against a bar of 0.35 and 1.42 for predicting no change", "least_change_taken_as_resolved": "0.95 eV"}}}, "known_limit": "Our DFT code often warns that a k-mesh, which is shifted off Γ, lacks the crystal's symmetry. For 107 bulk crystals with that warning, the HSE06 gaps were within 0.1 eV of VASP's. Its effect on the slabs is untested.", "warnings": ["Nothing tests whether the two crystals would react, or whether this interface could be grown. Other faces, endings or oxygen contents can give very different values."], "caution": "Some of these results are doubtful; see the notes after them.", "substrate": {"formula": "LaYO3", "space_group": "Pnma", "lattice_lengths_A": [6.075, 8.487, 5.868], "face": "(001)", "cells_in_the_ending": 1, "outer_planes_before_relaxing": "O₂, O at 0.4 Å, La₂Y₂ at 1.1 Å, O at 1.9 Å", "hse06_gap_eV": 6.36, "spin_orbit_coupling_included": true, "bare_ionisation_energy_eV": 5.89, "bare_electron_affinity_eV": -0.47}, "film": {"formula": "Cs2GeF6", "space_group": "Fm-3m", "lattice_lengths_A": [8.836, 8.836, 8.836], "face": "(110)", "cells_in_the_ending": 1, "outer_planes_before_relaxing": "F₂, Cs₂GeF₂ at 1.3 Å, F₂ at 2.6 Å", "hse06_gap_eV": 8.79, "spin_orbit_coupling_included": true, "bare_ionisation_energy_eV": 10.17, "bare_electron_affinity_eV": 1.38}, "fit": "1 cell of Cs₂GeF₆(110) on 1 of LaYO₃(001), with [1-10] along [100], in 51.6 Å² and 124 atoms; the film is strained by −2.8% and −4.0% in the plane and +3.2% along its normal", "values": {"valence_offset_eV": -5.82, "conduction_offset_eV": -3.38, "work_of_separation_J_per_m2": 0.54, "shortest_distance_across_A": 2.55, "interface_dipole_eV": -1.53, "alignment": "staggered (type II), with the lower conduction edge in Cs₂GeF₆ and the higher valence edge in LaYO₃"}, "standard_errors": {}, "definitions": {"valence_offset_eV": "The film's valence edge less the substrate's.", "conduction_offset_eV": "The film's conduction edge less the substrate's.", "work_of_separation_J_per_m2": "The energy to part the interface into two relaxed slabs, with the film still strained.", "shortest_distance_across_A": "The shortest distance between an atom of the substrate and one of the film.", "interface_dipole_eV": "How far joining raises the film's levels against the substrate's, from where a common vacuum level puts them."}, "search": ["the learned potential PET-MAD, with D3's dispersion, relaxed 32 placings, and has a work of separation of 0.82 J/m² for this one", "LaYO₃ ends, before relaxing and in one cell of its face, in O₂, O at 0.4 Å, La₂Y₂ at 1.1 Å, O at 1.9 Å", "Cs₂GeF₆ ends, before relaxing and in one cell of its face, in F₂, Cs₂GeF₂ at 1.3 Å, F₂ at 2.6 Å"], "other_endings": [], "bonding": "shortest distance across 2.55 Å (F–Y, the film's atom first); contacts within 1.17 times their covalent radii and 0.7 Å of both atoms' shortest: F–Y 3.9 per nm² at 2.55 Å, F–La 1.9 per nm² at 2.61 Å, Cs–O 3.9 per nm² at 2.79 Å", "structure": {"cell_A": [[6.075, 0.0, 0.0], [0.0, 8.487, 0.0], [0.0, 0.0, 53.76]], "symbols": "O O O La Y Y La O O O O O O La Y Y La O O O O O O La Y Y La O O O O O O La Y Y La O O O O O O La Y Y La O O O O O O La Y Y La O O O O O O La Y Y La O O O F F Cs Cs Ge F F F F F F Cs Cs Ge F F F F F F Cs Cs Ge F F F F F F Cs Cs Ge F F F F F F Cs Cs Ge F F F F F F Cs Cs Ge F F F F", "substrate_atoms": 70, "positions_from_the_learned_potential_A": [[2.26, 4.06, 6.99], [2.26, 0.18, 6.99], [0.55, 6.37, 7.4], [3.26, 2.12, 7.69], [0.22, 8.47, 7.85], [0.23, 4.27, 7.85], [2.94, 6.37, 7.51], [5.65, 2.12, 7.99], [4.31, 4.89, 8.89], [4.3, 7.84, 8.88], [1.01, 4.53, 9.81], [1.01, 8.21, 9.81], [2.72, 2.12, 9.93], [5.75, 6.36, 10.57], [3.07, 8.47, 10.66], [3.07, 4.26, 10.66], [0.36, 2.12, 10.84], [3.39, 6.37, 11.45], [4.9, 3.66, 11.82], [4.9, 0.59, 11.82], [1.86, 3.66, 12.5], [1.86, 0.59, 12.5], [0.36, 6.37, 12.87], [3.34, 2.12, 13.54], [0.0, 0.0, 13.63], [0.0, 4.24, 13.63], [2.74, 6.37, 13.72], [5.71, 2.12, 14.39], [4.22, 4.83, 14.76], [4.22, 7.9, 14.76], [1.18, 4.83, 15.44], [1.18, 7.9, 15.44], [2.67, 2.12, 15.8], [5.77, 6.37, 16.47], [3.04, 0.0, 16.56], [3.04, 4.24, 16.56], [0.3, 2.12, 16.66], [3.4, 6.37, 17.33], [4.9, 3.66, 17.69], [4.9, 0.59, 17.69], [1.86, 3.66, 18.37], [1.86, 0.59, 18.37], [0.36, 6.37, 18.73], [3.34, 2.12, 19.4], [0.0, 0.0, 19.5], [0.0, 4.24, 19.5], [2.74, 6.37, 19.59], [5.71, 2.12, 20.26], [4.22, 4.83, 20.62], [4.22, 7.9, 20.62], [1.28, 4.89, 21.21], [1.27, 7.83, 21.21], [2.68, 2.12, 21.69], [5.76, 6.37, 22.3], [3.02, 0.02, 22.43], [3.02, 4.23, 22.43], [0.28, 2.13, 22.63], [3.32, 6.37, 23.19], [5.15, 4.13, 23.23], [5.15, 0.13, 23.22], [1.81, 3.63, 24.28], [1.81, 0.62, 24.28], [0.4, 6.37, 25.01], [3.04, 2.13, 25.66], [5.85, 0.02, 25.27], [5.85, 4.23, 25.27], [2.81, 6.37, 25.37], [5.26, 2.13, 25.15], [3.91, 4.53, 26.28], [3.91, 8.2, 26.28], [2.7, 6.39, 46.77], [5.33, 6.39, 46.77], [0.98, 4.24, 45.54], [0.98, 0.05, 45.53], [4.01, 6.39, 45.56], [4.01, 8.2, 45.5], [4.01, 4.58, 45.51], [5.29, 6.39, 44.25], [2.74, 6.39, 44.25], [5.79, 2.15, 43.58], [2.24, 2.15, 43.58], [4.02, 8.44, 42.3], [4.01, 4.34, 42.3], [0.98, 2.15, 42.28], [0.98, 3.95, 42.29], [0.98, 0.35, 42.3], [2.26, 2.15, 41.0], [5.78, 2.15, 41.0], [2.74, 6.39, 40.36], [5.29, 6.39, 40.36], [0.98, 4.21, 39.07], [0.98, 0.08, 39.07], [4.02, 6.39, 39.07], [4.02, 8.18, 39.06], [4.02, 4.6, 39.07], [5.29, 6.39, 37.78], [2.74, 6.39, 37.78], [5.78, 2.15, 37.13], [2.26, 2.15, 37.13], [4.02, 8.46, 35.85], [4.01, 4.32, 35.84], [0.98, 2.15, 35.84], [0.98, 3.94, 35.84], [0.98, 0.36, 35.85], [2.26, 2.15, 34.55], [5.78, 2.15, 34.55], [2.74, 6.39, 33.91], [5.29, 6.39, 33.91], [0.98, 4.2, 32.75], [0.98, 0.09, 32.75], [4.02, 6.39, 32.64], [4.02, 8.2, 32.57], [4.01, 4.59, 32.58], [5.3, 6.38, 31.34], [2.73, 6.39, 31.34], [5.29, 2.14, 28.68], [1.11, 0.84, 29.82], [4.03, 8.21, 29.26], [3.98, 4.53, 29.27], [0.97, 2.13, 28.58], [1.12, 3.41, 29.83], [0.92, 0.83, 27.28], [2.76, 2.12, 28.33], [0.94, 3.43, 27.28]], "relaxed_positions_A": [[2.26, 4.06, 6.99], [2.26, 0.18, 6.99], [0.55, 6.37, 7.4], [3.26, 2.12, 7.69], [0.22, 8.47, 7.85], [0.23, 4.27, 7.85], [2.94, 6.37, 7.51], [5.65, 2.12, 7.99], [4.31, 4.89, 8.89], [4.3, 7.84, 8.88], [1.01, 4.53, 9.81], [1.01, 8.21, 9.81], [2.72, 2.12, 9.93], [5.75, 6.36, 10.57], [3.07, 8.47, 10.66], [3.07, 4.26, 10.66], [0.36, 2.12, 10.84], [3.39, 6.37, 11.45], [4.9, 3.66, 11.82], [4.9, 0.59, 11.82], [1.86, 3.66, 12.5], [1.86, 0.59, 12.5], [0.36, 6.37, 12.87], [3.34, 2.12, 13.54], [0.0, 0.0, 13.63], [0.0, 4.24, 13.63], [2.74, 6.37, 13.72], [5.71, 2.12, 14.39], [4.22, 4.83, 14.76], [4.22, 7.9, 14.76], [1.18, 4.83, 15.44], [1.18, 7.9, 15.44], [2.67, 2.12, 15.8], [5.77, 6.37, 16.47], [3.04, 0.0, 16.56], [3.04, 4.24, 16.56], [0.3, 2.12, 16.66], [3.4, 6.37, 17.33], [4.9, 3.66, 17.69], [4.9, 0.59, 17.69], [1.86, 3.66, 18.37], [1.86, 0.59, 18.37], [0.36, 6.37, 18.73], [3.34, 2.12, 19.4], [0.0, 0.0, 19.5], [0.0, 4.24, 19.5], [2.74, 6.37, 19.59], [5.71, 2.12, 20.26], [4.22, 4.83, 20.62], [4.22, 7.9, 20.62], [1.24, 4.87, 21.25], [1.24, 7.86, 21.25], [2.69, 2.12, 21.74], [5.75, 6.37, 22.29], [3.02, 0.01, 22.43], [3.02, 4.23, 22.43], [0.27, 2.12, 22.59], [3.31, 6.37, 23.17], [5.12, 4.08, 23.27], [5.12, 0.16, 23.27], [1.81, 3.66, 24.3], [1.81, 0.58, 24.3], [0.4, 6.37, 25.06], [3.05, 2.12, 25.61], [5.87, 0.02, 25.28], [5.87, 4.23, 25.28], [2.8, 6.37, 25.35], [5.3, 2.12, 25.28], [3.91, 4.55, 26.3], [3.91, 8.19, 26.3], [2.73, 6.38, 46.8], [5.35, 6.38, 46.8], [1.01, 4.23, 45.57], [1.0, 0.04, 45.55], [4.04, 6.38, 45.59], [4.04, 8.18, 45.53], [4.04, 4.57, 45.54], [5.31, 6.37, 44.27], [2.77, 6.37, 44.27], [5.82, 2.13, 43.61], [2.27, 2.13, 43.6], [4.04, 8.42, 42.33], [4.04, 4.33, 42.32], [1.01, 2.13, 42.31], [1.0, 3.93, 42.32], [1.0, 0.33, 42.32], [2.28, 2.13, 41.03], [5.8, 2.13, 41.03], [2.76, 6.38, 40.38], [5.32, 6.38, 40.38], [1.01, 4.2, 39.1], [1.0, 0.07, 39.09], [4.04, 6.38, 39.09], [4.04, 8.16, 39.09], [4.04, 4.59, 39.1], [5.32, 6.37, 37.81], [2.76, 6.37, 37.81], [5.8, 2.13, 37.16], [2.28, 2.13, 37.16], [4.04, 8.44, 35.87], [4.04, 4.31, 35.87], [1.0, 2.13, 35.87], [1.0, 3.92, 35.87], [1.0, 0.34, 35.87], [2.28, 2.13, 34.58], [5.8, 2.13, 34.58], [2.76, 6.38, 33.93], [5.32, 6.38, 33.93], [1.01, 4.19, 32.65], [1.01, 0.08, 32.65], [4.04, 6.38, 32.65], [4.05, 8.18, 32.66], [4.04, 4.58, 32.66], [5.34, 6.38, 31.39], [2.77, 6.38, 31.37], [5.49, 2.13, 29.24], [1.47, 0.84, 29.92], [4.14, 8.18, 29.08], [4.13, 4.56, 29.08], [1.11, 2.13, 28.71], [1.48, 3.41, 29.92], [0.82, 0.83, 27.47], [2.84, 2.13, 28.21], [0.82, 3.42, 27.47]], "largest_force_eV_per_A": 0.046}, "notes_on_the_results": {"warnings": ["The interface has rearranged, moving an atom of F in Cs₂GeF₆ by 2.0 Å. The work includes that, and another search could end elsewhere."]}, "run_times": ["structure search with the learned potential PET-MAD and D3 (124 atoms): 297 s on 16 vCPUs (Intel Xeon).", "r²SCAN+rVV10 potentials and edges of a bulk crystal in our DFT code, 2 runs (9 to 20 atoms): 5 to 8 s each on 16 vCPUs (AMD EPYC).", "HSE06 band edges of a bulk crystal in our DFT code (20 atoms): 29 s on 60 vCPUs (AMD EPYC).", "HSE06 band edges of a bulk crystal in our DFT code (9 atoms): 7 s on 16 vCPUs (AMD EPYC).", "r²SCAN+rVV10 relaxation of a slab in our DFT code, 3 runs (54 to 124 atoms): 41 to 719 s each on 16 vCPUs (AMD EPYC).", "r²SCAN+rVV10 single point of a slab in our DFT code, 3 runs (54 to 124 atoms): 26 to 158 s each on 16 vCPUs (AMD EPYC)."]}